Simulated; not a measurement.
{"material": "I4₁md NbAs(001) on Fd-3m ZnAl₂O₄(100)", "family": "metals on semiconductors and insulators", "design": {"substrate": "ZnAl2O4", "film": "NbAs", "fit": 1}, "method": "One abrupt interface between two stoichiometric slabs in vacuum, at 0 K, with the film strained to the substrate. The bulk runs that line the slabs up are on that build too, but HSE06's edges are from an earlier one, and keep the places that they have there against the middle of r²SCAN+rVV10's gap. Indices are on the axes of each space group's standard setting. Each crystal was relaxed beforehand in r²SCAN+rVV10 in VASP. The learned potential PET-MAD ranked its faces and endings, and with D3 chose the arrangement, and but for magnetic metals and some other magnets set the film's thinning and inner displacements and each slab's far face, which DFT holds as they are. On earlier builds of our DFT code (PAW, 480 eV, dipole correction), r²SCAN+rVV10 first relaxed up to 6 Å on each side of the interface, and the same atoms of each slab alone, for up to three pairs of endings. The reported pair is the one that then had the highest work of separation less the cost of its two cuts, which is the potential's less what the bare slabs gain in DFT. The (001) of NbAs is cut with its metal outermost. Wherever its bare slab's outer plane isn't yet wholly of As, the method starts that slab again with its outer bilayer slid and turned over, so that each Nb lies over an atom of As in the next bilayer, and each As over one of Nb. The film is then joined to the substrate again. PET-MAD, with D3, tries 48 placings of the two relaxed slabs as rigid bodies, though not with the film mirrored, which would differ here, and r²SCAN+rVV10 relaxes the best. That cell ends 0.58 J/m² above the first, so the first is reported. In the reported joined cell, NbAs's outer plane is still wholly of Nb. The other bare slab is the search's own, and may not be its lowest. Band edges are those of the unstrained bulk crystals in HSE06, plus any spin–orbit shift, lined up by the atoms' potentials in each slab's middle, and followed to the interface along any field there. The spin–orbit shifts of ZnAl₂O₄ are from r²SCAN in VASP.", "check_against_measurements": {"summary": "The barriers were compared with published measurements on 249 pairs, whatever face was measured and with a pair's two barriers related by its measured gap, and were 0.45 eV off for electrons and 0.53 for holes (root mean square), with the largest misses on wide gaps. Their differences between two substrates under one metal beat predicting none, though for electrons only narrowly without the gaps of over 5 eV, but those between two metals on one substrate didn't: they were 0.44 eV off against 0.38, though 70% of those measured at 0.2 eV or more had the right sign. The works were compared with those of 62 pairs, mostly from liquid drops on ceramics or glass and then raised by 28% (the median by which the solid metals' calculated surface energies exceed their liquids' measured surface tensions), and were 0.76 J/m² too high on average, most of all on nitrides, SiC and diamond, and their differences were worse than predicting none (1.04 against 0.54 J/m²). The dipole is unchecked. Where two metals' barriers were calculated to differ by 0.65 eV or more, the measured difference was typically a third of that, so a ranking of metals is the calculation's, and may not hold in real contacts. The 25 electron barriers that were calculated at 0.6 eV or less, with 1.5 eV or more for holes, were 0.5 eV too low on average. About a fifth of the library was added after this comparison: most of its magnets, ordered alloys and semimetals, every crystal of over 24 atoms, and those with Pr, Nd or a noble gas. Eleven electron barriers with those metals, seven of them Cr's, were then 0.77 eV off, or 0.43 without Cr on BN, which was 2.2 eV too low. Three more were stopped unfinished.", "properties": {"electron barrier": {"bar": "missed, with an error in a change of substrate of 0.63 eV, against a bar of 0.40 and 1.31 for predicting no change", "least_change_taken_as_resolved": "0.65 eV"}, "hole barrier": {"bar": "missed, with an error in a change of substrate of 0.80 eV, against a bar of 0.40 and 1.71 for predicting no change", "least_change_taken_as_resolved": "0.8 eV"}}, "failed": {"a barrier's change between two metals on one substrate": "an error of 0.44 eV, against a bar of 0.40 and 0.38 for predicting no change", "work of separation": "an error in a change of 1.04 J/m², against a bar of 0.45 and 0.54 for predicting no change"}}, "known_limit": "Against measurements of liquid metals on crystals with a gap, this method's works of separation did worse than predicting no change. They are those of ideal, clean faces, and can be many times the measured ones, above all on diamond, SiC and nitrides. Our DFT code often warns that a k-mesh, which is shifted off Γ, lacks the crystal's symmetry. For 107 bulk crystals with that warning, the HSE06 gaps were within 0.1 eV of VASP's. Its effect on the slabs is untested.", "warnings": ["Nothing tests how far the two crystals would react in time, or whether this interface could be grown. Other faces, endings or oxygen contents can give very different values."], "caution": "Some of these results are doubtful; see the notes after them.", "substrate": {"formula": "ZnAl2O4", "space_group": "Fd-3m", "lattice_lengths_A": [8.061, 8.061, 8.061], "face": "(100)", "cells_in_the_ending": 1, "outer_planes_before_relaxing": "AlO₂, Zn at 1.1 Å, Al₂O₄ at 2.1 Å (the cut goes through a plane of Al₂O₄, and leaves it partly filled, with AlO₂)", "on_the_relaxed_bare_face": "each element's outermost atom lies at a depth of 0.0 Å for Zn, 0.0 Å for O and 0.7 Å for Al", "hse06_gap_eV": 6.04, "r2scan_rvv10_gap_without_spin_orbit_coupling_eV": 4.78, "spin_orbit_coupling_included": true, "bare_ionisation_energy_eV": null, "bare_electron_affinity_eV": null}, "film": {"formula": "NbAs", "space_group": "I4_1md", "lattice_lengths_A": [3.454, 3.454, 11.718], "face": "(001)", "cells_in_the_ending": 1, "outer_planes_before_relaxing": "Nb, As at 1.0 Å, Nb at 2.9 Å", "on_the_relaxed_bare_face": "each element's outermost atom lies at a depth of 0.0 Å for As and 0.9 Å for Nb", "note": "The lattice lengths are the unstrained crystal's, and the bare levels the strained film's.", "bare_work_function_eV": 4.55}, "fit": "5 cells of NbAs(001) on 2 of ZnAl₂O₄(100), with [120] along [001], in 65.0 Å² and 166 atoms; the film is strained by +4.4% and +4.4% in the plane and −3.4% along its normal", "values": {"electron_barrier_eV": null, "hole_barrier_eV": null, "work_of_separation_J_per_m2": null, "shortest_distance_across_A": null, "interface_dipole_eV": null}, "standard_errors": {}, "definitions": {"electron_barrier_eV": "The substrate's conduction edge less the Fermi level.", "hole_barrier_eV": "The Fermi level less the substrate's valence edge.", "work_of_separation_J_per_m2": "The energy to part the interface into two relaxed slabs, with the film still strained.", "shortest_distance_across_A": "The shortest distance between an atom of the substrate and one of the film.", "interface_dipole_eV": "How far joining raises the film's levels against the substrate's, from where a common vacuum level puts them."}, "search": ["ZnAl₂O₄ ends, before relaxing and in one cell of its face, in AlO₂, Zn at 1.1 Å, Al₂O₄ at 2.1 Å (the cut goes through a plane of Al₂O₄, and leaves it partly filled, with AlO₂)", "NbAs ends, before relaxing and in one cell of its face, in Nb, As at 1.0 Å, Nb at 2.9 Å"], "other_endings": null, "bonding": null, "structure": {"cell_A": [[5.7, 5.7, 0.0], [-5.7, 5.7, 0.0], [0.0, 0.0, 43.2]], "symbols": "O Al O Zn O O Al Al O O Zn O O Al Al O O Zn O O Al Al O O Zn O O Al Al O O Zn O O Al Al O O Zn O O Al Al O O Zn O O Al Al O O Zn O O Al Al O O Zn O Al O O Al O Zn O O Al Al O O Zn O O Al Al O O Zn O O Al Al O O Zn O O Al Al O O Zn O O Al Al O O Zn O O Al Al O O Zn O O Al Al O O Zn O O Al Al O O Zn O Al O As Nb As Nb As Nb As Nb As Nb As Nb As Nb As Nb As Nb As Nb As Nb As Nb As Nb As Nb As Nb As Nb As Nb As Nb As Nb As Nb", "substrate_atoms": 126, "positions_from_the_learned_potential_A": [[1.22, 3.28, 6.88], [-0.11, 4.09, 7.46], [4.2, 5.04, 7.37], [2.37, 2.9, 8.27], [-0.05, 1.14, 9.18], [0.07, 4.37, 9.24], [-1.51, 5.67, 9.09], [-4.38, 5.71, 9.52], [2.73, 4.43, 9.46], [-2.94, 6.97, 9.3], [-0.01, 2.7, 10.3], [-4.13, 5.73, 11.31], [-1.62, 5.71, 11.16], [-2.83, 7.13, 11.33], [2.85, 4.28, 11.33], [-1.59, 8.55, 11.43], [1.58, 2.84, 11.44], [5.62, 5.7, 12.34], [2.85, 4.11, 13.23], [-2.85, 7.29, 13.23], [1.42, 2.85, 13.34], [-1.42, 8.55, 13.34], [0.0, 1.59, 13.46], [0.0, 4.11, 13.46], [-2.85, 5.7, 14.35], [-1.26, 8.55, 15.24], [1.26, 2.85, 15.24], [-0.0, 4.28, 15.36], [0.0, 1.42, 15.36], [-4.44, 5.7, 15.47], [-1.26, 5.7, 15.47], [-2.85, 8.55, 16.36], [-0.0, 1.26, 17.26], [-0.0, 4.44, 17.26], [-1.42, 5.7, 17.37], [-4.28, 5.7, 17.37], [2.85, 4.44, 17.49], [-2.85, 6.96, 17.49], [0.0, 2.85, 18.38], [-4.11, 5.7, 19.27], [-1.59, 5.7, 19.27], [-2.85, 7.12, 19.39], [2.85, 4.28, 19.39], [-1.59, 8.55, 19.5], [1.59, 2.85, 19.5], [-5.69, 5.69, 20.4], [2.85, 4.07, 21.28], [-2.86, 7.25, 21.31], [1.43, 2.82, 21.43], [-1.43, 8.5, 21.39], [-0.03, 1.58, 21.55], [0.05, 4.1, 21.55], [-2.78, 5.7, 22.53], [-1.26, 8.42, 23.31], [1.28, 2.84, 23.36], [0.02, 4.27, 23.53], [-0.08, 1.43, 23.42], [-4.56, 5.6, 23.49], [-1.06, 5.71, 23.42], [-2.84, 8.55, 24.66], [0.1, 4.47, 25.39], [2.96, 5.48, 24.76], [-3.05, 6.64, 25.39], [1.22, 8.98, 6.88], [-0.11, 9.79, 7.46], [-1.5, 5.04, 7.37], [2.37, 8.6, 8.27], [-0.05, 6.84, 9.18], [0.07, 10.07, 9.24], [4.19, 5.67, 9.09], [1.32, 5.71, 9.52], [-2.97, 4.43, 9.46], [2.76, 6.97, 9.3], [-0.01, 8.4, 10.3], [1.57, 5.73, 11.31], [4.08, 5.71, 11.16], [2.87, 7.13, 11.33], [-2.85, 4.28, 11.33], [-1.59, 2.85, 11.43], [1.58, 8.54, 11.44], [-0.08, 5.7, 12.34], [-2.85, 4.11, 13.23], [2.85, 7.29, 13.23], [1.42, 8.55, 13.34], [-1.42, 2.85, 13.34], [0.0, 7.29, 13.46], [0.0, 9.81, 13.46], [2.85, 5.7, 14.35], [-1.26, 2.85, 15.24], [1.26, 8.55, 15.24], [-0.0, 9.98, 15.36], [-0.0, 7.12, 15.36], [1.26, 5.7, 15.47], [4.44, 5.7, 15.47], [2.85, 8.55, 16.36], [-0.0, 6.96, 17.26], [-0.0, 10.14, 17.26], [4.28, 5.7, 17.37], [1.42, 5.7, 17.37], [-2.85, 4.44, 17.49], [2.85, 6.96, 17.49], [0.0, 8.55, 18.38], [1.59, 5.7, 19.27], [4.11, 5.7, 19.27], [2.85, 7.12, 19.39], [-2.85, 4.28, 19.39], [-1.59, 2.85, 19.5], [1.59, 8.55, 19.5], [-0.01, 5.64, 20.37], [-2.85, 4.15, 21.31], [2.86, 7.33, 21.27], [1.43, 8.59, 21.38], [-1.42, 2.9, 21.41], [0.06, 7.28, 21.42], [-0.04, 9.79, 21.53], [2.84, 5.71, 22.16], [-1.3, 2.87, 23.35], [1.27, 8.49, 23.29], [-0.08, 9.86, 23.44], [0.07, 7.05, 23.24], [1.5, 5.79, 23.67], [4.3, 5.66, 23.52], [-2.84, 2.85, 24.63], [0.06, 9.86, 25.36], [-4.56, 5.64, 25.31], [0.02, 1.38, 25.26], [-3.54, 4.78, 36.32], [1.02, 1.37, 35.43], [-2.97, 6.5, 33.48], [-5.25, 5.36, 32.56], [1.03, 1.37, 30.65], [-3.54, 4.75, 29.78], [-1.88, 4.05, 27.86], [1.55, 8.9, 26.96], [-0.12, 3.64, 36.32], [-1.26, 5.93, 35.43], [0.45, 5.36, 33.48], [-1.83, 4.22, 32.56], [-1.25, 5.92, 30.63], [-0.11, 3.6, 29.73], [1.63, 3.03, 27.78], [-0.88, 1.8, 26.97], [1.02, 7.06, 36.32], [-0.12, 9.35, 35.43], [1.59, 8.78, 33.48], [-0.69, 7.64, 32.56], [-0.14, 9.36, 30.64], [1.03, 7.11, 29.76], [2.59, 6.43, 27.76], [0.29, 5.21, 27.04], [4.44, 5.92, 36.32], [-2.4, 2.51, 35.43], [-0.69, 1.94, 33.48], [2.73, 6.5, 32.56], [-2.4, 2.49, 30.65], [4.4, 5.94, 29.71], [-5.2, 5.44, 27.93], [4.0, 4.28, 26.93], [-2.4, 8.2, 36.32], [2.16, 4.79, 35.43], [3.87, 4.22, 33.48], [1.59, 3.08, 32.56], [2.14, 4.79, 30.63], [-2.38, 8.24, 29.72], [-0.59, 7.68, 27.77], [-2.73, 6.4, 27.27]], "relaxed_positions_A": [[1.22, 3.28, 6.88], [-0.11, 4.09, 7.46], [4.2, 5.04, 7.37], [2.37, 2.9, 8.27], [-0.05, 1.14, 9.18], [0.07, 4.37, 9.24], [-1.51, 5.67, 9.09], [-4.38, 5.71, 9.52], [2.73, 4.43, 9.46], [-2.94, 6.97, 9.3], [-0.01, 2.7, 10.3], [-4.13, 5.73, 11.31], [-1.62, 5.71, 11.16], [-2.83, 7.13, 11.33], [2.85, 4.28, 11.33], [-1.59, 8.55, 11.43], [1.58, 2.84, 11.44], [5.62, 5.7, 12.34], [2.85, 4.11, 13.23], [-2.85, 7.29, 13.23], [1.42, 2.85, 13.34], [-1.42, 8.55, 13.34], [0.0, 1.59, 13.46], [0.0, 4.11, 13.46], [-2.85, 5.7, 14.35], [-1.26, 8.55, 15.24], [1.26, 2.85, 15.24], [0.0, 4.28, 15.36], [0.0, 1.42, 15.36], [-4.44, 5.7, 15.47], [-1.26, 5.7, 15.47], [-2.85, 8.55, 16.36], [0.0, 1.26, 17.26], [0.0, 4.44, 17.26], [-1.42, 5.7, 17.37], [-4.28, 5.7, 17.37], [2.85, 4.44, 17.49], [-2.85, 6.96, 17.49], [0.0, 2.85, 18.38], [-4.11, 5.7, 19.27], [-1.59, 5.7, 19.27], [-2.85, 7.12, 19.39], [2.85, 4.28, 19.39], [-1.59, 8.55, 19.5], [1.59, 2.85, 19.5], [-5.69, 5.68, 20.41], [2.85, 4.07, 21.28], [-2.86, 7.25, 21.3], [1.43, 2.82, 21.44], [-1.43, 8.5, 21.4], [-0.03, 1.58, 21.54], [0.04, 4.09, 21.55], [-2.78, 5.71, 22.54], [-1.27, 8.43, 23.33], [1.29, 2.84, 23.36], [0.02, 4.26, 23.57], [-0.08, 1.42, 23.41], [-4.57, 5.6, 23.47], [-1.07, 5.7, 23.43], [-2.84, 8.54, 24.69], [0.01, 4.34, 25.43], [2.95, 5.56, 24.82], [-3.05, 6.66, 25.36], [1.22, 8.98, 6.88], [-0.11, 9.79, 7.46], [-1.5, 5.04, 7.37], [2.37, 8.6, 8.27], [-0.05, 6.84, 9.18], [0.07, 10.07, 9.24], [4.19, 5.67, 9.09], [1.32, 5.71, 9.52], [-2.97, 4.43, 9.46], [2.76, 6.97, 9.3], [-0.01, 8.4, 10.3], [1.57, 5.73, 11.31], [4.08, 5.71, 11.16], [2.87, 7.13, 11.33], [-2.85, 4.28, 11.33], [-1.59, 2.85, 11.43], [1.58, 8.54, 11.44], [-0.08, 5.7, 12.34], [-2.85, 4.11, 13.23], [2.85, 7.29, 13.23], [1.42, 8.55, 13.34], [-1.42, 2.85, 13.34], [0.0, 7.29, 13.46], [0.0, 9.81, 13.46], [2.85, 5.7, 14.35], [-1.26, 2.85, 15.24], [1.26, 8.55, 15.24], [0.0, 9.98, 15.36], [0.0, 7.12, 15.36], [1.26, 5.7, 15.47], [4.44, 5.7, 15.47], [2.85, 8.55, 16.36], [0.0, 6.96, 17.26], [0.0, 10.14, 17.26], [4.28, 5.7, 17.37], [1.42, 5.7, 17.37], [-2.85, 4.44, 17.49], [2.85, 6.96, 17.49], [0.0, 8.55, 18.38], [1.59, 5.7, 19.27], [4.11, 5.7, 19.27], [2.85, 7.12, 19.39], [-2.85, 4.28, 19.39], [-1.59, 2.85, 19.5], [1.59, 8.55, 19.5], [-0.01, 5.64, 20.39], [-2.85, 4.15, 21.3], [2.86, 7.33, 21.26], [1.43, 8.59, 21.4], [-1.42, 2.9, 21.42], [0.05, 7.28, 21.45], [-0.05, 9.79, 21.54], [2.83, 5.71, 22.18], [-1.31, 2.86, 23.32], [1.28, 8.49, 23.31], [-0.09, 9.86, 23.47], [0.07, 7.05, 23.27], [1.47, 5.76, 23.68], [4.28, 5.66, 23.54], [-2.81, 2.84, 24.6], [0.09, 9.86, 25.38], [-4.53, 5.65, 25.29], [0.04, 1.37, 25.23], [-3.5, 4.85, 36.36], [1.06, 1.43, 35.48], [-2.93, 6.57, 33.53], [-5.21, 5.43, 32.6], [1.06, 1.44, 30.7], [-3.5, 4.85, 29.81], [-1.85, 4.16, 27.88], [1.58, 8.88, 26.94], [-0.08, 3.71, 36.36], [-1.22, 5.99, 35.48], [0.49, 5.43, 33.53], [-1.79, 4.29, 32.6], [-1.21, 5.99, 30.68], [-0.08, 3.69, 29.76], [1.7, 3.1, 27.83], [-0.86, 1.88, 26.9], [1.06, 7.13, 36.36], [-0.08, 9.41, 35.48], [1.63, 8.85, 33.53], [-0.65, 7.71, 32.6], [-0.09, 9.42, 30.69], [1.06, 7.15, 29.79], [2.67, 6.51, 27.82], [0.44, 5.27, 26.98], [4.48, 5.99, 36.36], [-2.36, 2.57, 35.48], [-0.65, 2.01, 33.53], [2.77, 6.57, 32.6], [-2.36, 2.57, 30.7], [4.45, 6.01, 29.79], [-5.16, 5.49, 27.94], [4.04, 4.31, 26.95], [-2.36, 8.27, 36.36], [2.2, 4.85, 35.48], [3.91, 4.29, 33.53], [1.63, 3.15, 32.6], [2.19, 4.86, 30.68], [-2.35, 8.3, 29.78], [-0.56, 7.68, 27.77], [-2.77, 6.52, 27.26]], "largest_force_eV_per_A": 0.078}, "notes_on_the_results": {"warnings": ["ZnAl₂O₄'s bare levels, and so the dipole, are those of its partly filled plane, and may be far from a real surface's. So may the line-up, where the crystals hardly bond.", "The joined cell has rearranged, moving an atom of O in ZnAl₂O₄ by 2.9 Å, and another search could end elsewhere.", "Alone, the slab of ZnAl₂O₄ has rearranged, moving an atom of O by 3.0 Å. Its bare levels are that slab's, and the work is measured against it.", "Alone, the slab of NbAs has rearranged, moving an atom of Nb by 2.1 Å. Its bare levels are that slab's, and the work is measured against it.", "The new slab is one more start, and not a search of the face's reconstructions, and the second joined cell is one more placing. A lower joined cell would have a higher work, and could have another line-up and dipole. The comparison with measurements had each search's own bare slabs and joined cell, so it doesn't test a work that is found this way.", "The pairs of endings were ranked before this one was started again, and another could come first if it were too. The standard errors don't allow for that.", "Only the first pair of endings was started again, so the others' values aren't given."], "why_null": "Values of bare_ionisation_energy_eV, bare_electron_affinity_eV, work_of_separation_J_per_m2, interface_dipole_eV, other_endings, electron_barrier_eV, hole_barrier_eV, shortest_distance_across_A and bonding that aren't known to be sound are left out."}, "run_times": ["structure search with the learned potential PET-MAD and D3 (166 atoms): 607 s on 16 vCPUs (AMD EPYC).", "r²SCAN+rVV10 potentials and edges of a bulk crystal in our DFT code (14 atoms): 7 s on 16 vCPUs (AMD EPYC).", "HSE06 band edges of a bulk crystal in our DFT code (14 atoms): 9 s on 16 vCPUs (AMD EPYC).", "r²SCAN+rVV10 relaxation of a slab in our DFT code, 5 runs (40 to 166 atoms): 35 to 999 s each on 16 vCPUs (Intel Xeon).", "r²SCAN+rVV10 single point of a slab in our DFT code, 5 runs (40 to 166 atoms): 17 to 361 s each on 16 vCPUs (AMD EPYC, Intel Xeon).", "r²SCAN+rVV10 single point of a slab in our DFT code, 3 runs (126 to 166 atoms): 101 to 638 s each on 16 vCPUs (AMD EPYC, Intel Xeon).", "r²SCAN+rVV10 single point of a slab in our DFT code, 2 runs (40 atoms): 65 to 229 s each on 8 vCPUs (Intel Xeon).", "potentials and band edges of a bulk crystal in our DFT code, in r²SCAN+rVV10 (14 atoms): 7 s on 16 vCPUs (Intel Xeon).", "r²SCAN+rVV10 relaxation of a slab in our DFT code (40 atoms): 40 s on 8 vCPUs (AMD EPYC).", "search of a film's placings with the learned potential PET-MAD and D3 (166 atoms): 84 s on 16 vCPUs (Intel Xeon).", "r²SCAN+rVV10 relaxation of a slab in our DFT code (166 atoms): 1,204 s on 16 vCPUs (Intel Xeon).", "HSE06 band edges of ZnAl₂O₄, at listed points and over the zone, in our DFT code (14 atoms): 14 s on 16 vCPUs (Intel Xeon)."]}